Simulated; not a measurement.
{"reaction": "Pt(CH3)2 + H2S → PtH(CH3)2(SH)", "what": "Oxidative addition in the gas: the metal inserts into the S–H bond of H2S.", "about": "One reaction of two uncharged molecules in the gas. The first is a precursor for atomic layer or chemical vapour deposition, a fragment of one or the product of its earlier exchanges, and the other a co-reactant, etchant, by-product or radical that it may meet. Such reactions run where doses overlap, and are only analogues of those on a surface. The reaction was listed by rule, so the same pair may react faster in another way, and its molecules may never have been made. Each is taken as a monomer, though some, such as BH3 and many of Al's, dimerise. Formulas show which atoms are joined, and no multiple bonds.", "method": {"program": "PySCF 2.15.1, in Gaussian basis sets with density fitting. Elements beyond Kr have scalar-relativistic core potentials, and lighter ones no relativity.", "search": "The learned potential OrbMol-v2 searched each molecule's shapes, conformers and spins. It sought the path from random guesses with the bonds half made, and by drawing the free molecules together, and followed each saddle down on both sides. Isomers of one complex are taken to interconvert freely.", "structures": "The lowest few forms of each molecule and the lowest path's saddles were relaxed in ωB97X-D3(BJ), in def2-TZVP with def2-SVP on C and H. So were that path's intermediates, and the reactants' complex and the deepest one where the potential binds them by over 34 kJ/mol, in one whole spin. That functional also gave the harmonic vibrations (by finite differences), the dipoles, the Mayer bond orders and the Hirshfeld charges, whose free atoms are spherical, spin-restricted Hartree–Fock ones.", "energies": "Single points on those structures in def2-TZVPD, with no counterpoise correction. ωB97M-V is the main method, and each molecule has the spin that is lowest in it. Open shells are unrestricted, and so is a singlet saddle, pair's complex or molecule with a partly filled d shell, where ωB97X-D3(BJ) finds that lower. Those states were tested for stability only in that functional, from which the others start. The d⁰ molecules of Cr, Ru and Os were tested too, unless a doubt says otherwise, but are taken as open shells only where all four functionals prefer that by 8 kJ/mol or more, since exact exchange favours it. Other singlet molecules are restricted and untested. r²SCAN has no exact exchange, and usually puts barriers too low. Spin–orbit coupling is left out, but for the levels of free O, OH and halogen atoms, which are from separate first-order PBE0 runs in our DFT code.", "CCSD(T)": "On restricted Hartree–Fock orbitals with a frozen core, in def2-TZVPP, plus MP2's change on going to def2-QZVPP. It isn't extrapolated to a complete basis. Transition metals' outer s and p shells, and the d shells of Ga to Br and In to I, are correlated in these valence bases with no counterpoise correction, which overbinds their saddles and complexes (by up to 26 kJ/mol, or 39%, in a few tests in MP2).", "thermal_terms": "Ideal gases at 1 bar, of rigid rotors with unscaled harmonic vibrations, each in one conformer. The entropy of modes under about 100 cm⁻¹ is damped by Grimme's formula. All the methods share these terms.", "rates": "Transition-state theory from the free reactants over each saddle, with Eckart's tunnelling. That is in series with their meeting, as hard spheres 5 Å across, and with the products' parting, by detailed balance with such a meeting (or for a single product, with its falling apart at kT/h). They're forward rates, in the limit of high pressure, with any complex in a steady state. An error of 10 kJ/mol changes one eightfold at 300 °C. The shared entropies' error can be tenfold too, and isn't in the spread."}, "known_errors": ["Against measurements on small molecules, ωB97M-V missed three of our five marks. Its reaction enthalpies are off by 7 kJ/mol on average (8%) in 27 cases with no transition metal, which passed, and by 20 (24%) in 14 with one, which missed. Its 16 rates of abstraction are off threefold on average, which passed. Its 12 other rates are off twentyfold, and their changes between like cases by 106%, which missed. The worst are its only two of transition metals: Ti(NMe2)4 with NH3 is ten million times too slow, for no known reason, and Fe(CO)4 with H2, which changes spin, 20,000 times too fast. Its 20 activation energies are off by 7 kJ/mol (42%), which missed. In that order CCSD(T), which lacks that Ti case, is off by 6%, 16%, elevenfold, eightfold and 21%. Four more cases have no calculated rate. Nearly all the rates are of silanes and germanes, and none is of Mo, W, Ru, Rh or Ir, nor of an exchange between centres, a silylation, an addition to an oxo or a transfer of O.", "In 47 random cases with a rate, most of them small, a separate search from other random starts gave one over ten times higher in 1 (2%), by 300,000 times, and over ten times lower in 2.", "DFT refines only the potential's lowest saddle for a stage, unless that fails. "], "molecules": {"Pt(CH3)2": {"spin": "singlet", "charges_e": ["Pt +0.17"], "dipole_D": 0.38, "symmetry_number": 2}, "H2S": {"spin": "singlet", "reacting_bonds": ["S–H 1.34 Å, order 0.99"], "charges_e": ["S -0.13"], "dipole_D": 1.16, "symmetry_number": 2}, "PtH(CH3)2(SH)": {"spin": "singlet", "reacting_bonds": ["Pt–S 2.31 Å, order 0.93", "Pt–H 1.54 Å, order 0.82"], "charges_e": ["Pt +0.38"], "dipole_D": 3.01, "symmetry_number": 1}}, "the_parted_bond_in_the_product": "S–H 3.66 Å, order 0.08", "reaction_enthalpy_at_298_K_kJ_mol": {"ωB97M-V": -61.6, "PW6B95-D3(BJ)": -56.3, "PBE0-D3(BJ)": -69.7, "r²SCAN-D4": -81.0, "CCSD(T)": -71.5, "range": "24.7 kJ/mol, 36% of their mean size", "signs": "agree"}, "of_which_zero_point_kJ_mol": 11.6, "reaction_entropy_at_298_K_J_mol_K": -143.1, "ωB97M-V_reaction_free_energy_at_1_bar_kJ_mol": {"100 °C": -8.0, "200 °C": 6.5, "300 °C": 20.9, "400 °C": 35.0}, "paths": [{"whole_spin": "singlet", "tries": 192, "path": "The lowest found. A lower one may exist.", "stages": [{"saddle_between": "the reactants' complex and the product, by descents in DFT", "imaginary_mode_cm-1": "518i", "enthalpy_over_the_free_reactants_at_298_K_kJ_mol": {"ωB97M-V": -36.3, "PW6B95-D3(BJ)": -36.9, "PBE0-D3(BJ)": -50.8, "r²SCAN-D4": -61.1, "CCSD(T)": -46.0, "range": "24.8 kJ/mol, 54% of their mean size", "signs": "agree"}, "of_which_zero_point_kJ_mol": 4.5, "entropy_at_298_K_J_mol_K": -145.6, "parting": ["S–H 1.78 Å, order 0.37"], "forming": ["Pt–S 2.34 Å, order 0.78", "Pt–H 1.59 Å, order 0.63"], "charge_on_the_first_reactants_atoms_e": 0.1, "structure_Å": "Pt 0.00 0.00 0.00; C 0.91 -1.08 -1.48; H 0.16 -1.26 -2.28; H 1.82 -0.66 -1.93; H 1.17 -2.05 -1.02; C 1.79 0.92 0.17; H 2.00 1.51 -0.73; H 2.58 0.17 0.31; H 1.73 1.57 1.06; S -1.32 0.67 1.81; H -2.39 1.32 1.32; H -0.72 1.38 0.29"}], "lowest_complexes_found": [{"what": "the reactants' complex", "enthalpy_over_the_free_reactants_at_298_K_kJ_mol": {"ωB97M-V": -77.6, "PW6B95-D3(BJ)": -73.2, "PBE0-D3(BJ)": -83.3, "r²SCAN-D4": -82.4, "range": "10.1 kJ/mol, 13% of their mean size", "signs": "agree"}, "entropy_at_298_K_J_mol_K": -141.4, "parting": ["S–H 1.35 Å, order 0.95"], "forming": ["Pt–S 2.36 Å, order 0.59", "Pt–H 3.03 Å, order 0.00"], "charge_on_the_first_reactants_atoms_e": -0.17}]}], "rates": {"°C": [100, 200, 300, 400], "log10_rate_constant_cm3_per_molecule_and_s": {"ωB97M-V": [-9.5, -10.0, -10.5, -10.8], "PW6B95-D3(BJ)": [-9.5, -9.9, -10.4, -10.7], "PBE0-D3(BJ)": [-9.4, -9.4, -9.5, -9.8], "r²SCAN-D4": [-9.4, -9.3, -9.3, -9.4], "CCSD(T)": [-9.4, -9.4, -9.7, -10.1], "range": [0.1, 0.7, 1.2, 1.4]}, "ωB97M-V_log10_chance_per_collision": [-0.1, -0.6, -1.2, -1.5], "ωB97M-V_limited_at_300_°C_by": "a saddle", "ωB97M-V_tunnelling_factor_at_the_highest_saddle": [1.0, 1.0, 1.0, 1.0]}, "doubts": ["A single product has to lose its energy in collisions, so at a reactor's low pressure the rate can be far lower, or the product may fall apart in another way.", "Some of these results are doubtful; see the notes after them."], "notes_on_the_results": {"doubts": ["In ωB97X-D3(BJ) PtH(CH3)2(SH) has a singlet form at least 52 kJ/mol lower, in which a new C–H bond has formed, so it may not last.", "Its highest saddle lies below the free reactants in electronic energy, where transition-state theory overstates the rate. No barrier was sought on the way into the complex before it.", "The product's values are for its lowest isomer, whose new ligands are 143° apart. The path may end in a higher isomer that has them side by side, and no way between the two was sought."]}, "run_times": ["search over shapes, conformers and spins, with the learned potential OrbMol-v2, 3 runs (3 to 12 atoms): 6 to 41 s each on 4 vCPUs (Intel Xeon).", "ωB97X-D3(BJ) relaxations and vibrations, and single points in four functionals, in PySCF, 2 runs (9 to 12 atoms): 113 to 476 s each on 8 vCPUs (AMD EPYC).", "ωB97X-D3(BJ) relaxations and vibrations, and single points in four functionals, in PySCF (3 atoms): 7 s on 4 vCPUs (Intel Xeon).", "search for a reaction's path, with the learned potential OrbMol-v2, 2 runs (12 atoms): 213 to 216 s each on 16 vCPUs (AMD EPYC, Intel Xeon).", "ωB97X-D3(BJ) saddle search and vibrations, and single points in four functionals, in PySCF (12 atoms): 758 s on 8 vCPUs (AMD EPYC).", "ωB97X-D3(BJ) relaxation of a complex, its vibrations, and single points in four functionals, in PySCF (12 atoms): 358 s on 8 vCPUs (Intel Xeon).", "CCSD(T) in a triple-zeta basis, and MP2 in that and a quadruple-zeta one, in PySCF, 2 runs (12 atoms): 905 to 1,538 s each on 16 vCPUs (AMD EPYC).", "CCSD(T) in a triple-zeta basis, and MP2 in that and a quadruple-zeta one, in PySCF (9 atoms): 255 s on 8 vCPUs (Intel Xeon).", "CCSD(T) in a triple-zeta basis, and MP2 in that and a quadruple-zeta one, in PySCF (3 atoms): 4 s on 4 vCPUs (AMD EPYC)."]}